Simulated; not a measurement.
{"formula": "Au(AsF6)F", "space_group": "P2_1/c", "property": "effective masses", "method": {"name": "r²SCAN+rVV10 without spin–orbit coupling or phonons, as the bare bands' conductivity masses, averaged over each edge's carriers at 300 K", "program": "The DFT code and BoltzTraP2 26.3.1"}, "notes": ["A carrier's mass is the harmonic mean over directions.", "The distance to the next band is the least at one k-point, among the states within 0.1 eV of the edge.", "Spin–orbit coupling on its heavy atoms can change the masses markedly.", "The moments are held in their order, which a real crystal may have lost at 300 K. Another order, even of nearly the same energy, can halve or double a heavy mass.", "Values are capped at 50 mₑ. A heavier mass is only rough, and the interpolation's noise can make it far too light.", "Coordinates of k are in the reciprocal axes of the conventional cell.", "The remaining notes are on the crystal's structure and ground state.", "Without a U, the gap in r²SCAN+rVV10 of a compound with moments on an open d shell can be several times too narrow.", "With spin–orbit coupling a gap in r²SCAN+rVV10 is usually too narrow, so it needn't be nearer the real one than the gap without.", "r²SCAN+rVV10 can choose the wrong magnetic order, or give one to a crystal that really has none."], "caution": "Some of these results are doubtful; see the notes after them.", "values": {"electron_mass_mₑ": 4.8, "electron_masses_by_direction_mₑ": {"along c": 1.7, "along b": 24, "normal to the bc plane": "over 50"}, "electron_density_of_states_mass_mₑ": 8.9, "effective_density_of_conduction_states_at_300_K_per_cm3": 6.6e+20, "conduction_bottom_at": "zone-boundary point k = (0, 0, 0.5)", "distance_to_the_next_conduction_band_of_its_spin_eV": 0.0, "hole_mass_mₑ": 5.3, "hole_masses_by_direction_mₑ": {"along c": 1.8, "along b": "over 50", "normal to the bc plane": "over 50"}, "hole_density_of_states_mass_mₑ": 10, "effective_density_of_valence_states_at_300_K_per_cm3": 8.4e+20, "valence_top_at": "zone-boundary point k = (0.5, 0, −0.5)", "distance_to_the_next_valence_band_of_its_spin_eV": 0.0}, "structure": {"cell": {"a": 7.617, "b": 9.365, "c": 7.751, "beta": 110}, "sites": [["Au", "4e", 0.1888, 0.2508, 0.39], ["As", "4e", 0.3272, 0.5546, 0.1897], ["F", "4e", 0.1755, 0.6973, 0.1341], ["F", "4e", 0.1702, 0.0255, 0.7944], ["F", "4e", 0.1792, 0.0263, 0.4769], ["F", "4e", 0.1766, 0.177, 0.1362], ["F", "4e", 0.4546, 0.6268, 0.3962], ["F", "4e", 0.4634, 0.626, 0.0773], ["F", "4e", 0.4507, 0.1025, 0.7349]], "relaxed_in": "r²SCAN+rVV10", "starting_structure": "a guess, made by putting other elements into another crystal's structure, and relaxing or resizing it with learned potentials"}, "ground_state": {"method": "r²SCAN+rVV10", "program": "dft", "energy_above_hull_meV_per_atom": 10, "magnetic_order": "antiferromagnetic"}, "notes_on_the_results": {"notes": ["Electrons, whose edge lies at the zone-boundary point k = (0, 0, 0.5): 1.72 mₑ along c, 24.4 along b and 120 normal to the bc plane, with a harmonic mean of 4.76. Their density-of-states mass, with all bands and valleys, is 8.88 mₑ. At the edge's own wavevector, the next band of its spin lies 0.06 eV higher. Among the states within 0.1 eV of the edge, that vertical distance falls to zero.", "The valence band comes within 0.02 eV of its top at the zone-boundary point k = (0, 0, 0.5) too.", "Holes, whose edge lies at the zone-boundary point k = (0.5, 0, −0.5): 1.82 mₑ along c, 59 along b and 590 normal to the bc plane, with a harmonic mean of 5.28. Their band comes within 0.02 eV of that edge at the zone-boundary point k = (0, 0, 0.5), where the gap counts as direct. Their density-of-states mass, with all bands and valleys, is 10.4 mₑ. At the edge's own wavevector, the next band of its spin lies 0.04 eV lower. Among the states within 0.1 eV of the edge, that vertical distance falls to zero.", "The gap of these bands, 1.29 eV, is well under HSE06's, 2.88, so their edges may be other states than the real ones, or have other shapes.", "The remaining notes are on the crystal's structure and ground state.", "Learned potentials relaxed some other structures of this formula and put them higher, and DFT didn't calculate them, so one may still be lower.", "The ground state's band edges weren't searched for again with spin–orbit coupling, so its gap with that may be too wide."], "on_the_method": {"known_error": "We have no test on magnets or on bands as narrow as its electrons' and holes', whose masses depend strongly on the functional, and whose real carriers often hop as small polarons."}}, "run_times": {"this_property": ["r²SCAN+rVV10 single point with band energies, 6 runs (36 atoms, 72 k-points, spin-polarised): from 53 s (bands at 1 k-point) to 6.0 min (bands at 320 k-points) on 16 vCPUs (AMD EPYC), summing to 22 min.", "BoltzTraP2, band interpolation and Boltzmann transport (36 atoms, 8 bands, 532 irreducible k-points): 4 s on 4 vCPUs (Intel Xeon).", "Together these used 6.0 vCPU-hours."]}}